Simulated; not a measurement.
{"material": "P6₃/mmc AgAlO₂(10-10) on Cmc2₁ BaMgF₄(010)", "family": "junctions of semiconductors and insulators", "design": {"substrate": "BaMgF4", "film": "AgAlO2", "fit": 1}, "method": "One abrupt interface between two stoichiometric slabs in vacuum, at 0 K, with the film strained to the substrate. Indices are on the axes of each space group's standard setting. Each crystal was relaxed beforehand in r²SCAN+rVV10 in VASP. The learned potential PET-MAD ranked its faces and endings, and with D3 chose the arrangement, and but for magnetic metals and some other magnets set the film's thinning and inner displacements and each slab's far face, which DFT holds as they are. r²SCAN+rVV10 in our DFT code (PAW, 480 eV, dipole correction) relaxed up to 6 Å on each side of the interface, and the same atoms of each slab alone, for up to three pairs of endings. The values are those of the pair with the highest work of separation less the cost of its two cuts, which is the potential's less what the bare slabs gain in DFT. Band edges are those of the unstrained bulk crystals in HSE06, plus any spin–orbit shift from r²SCAN in VASP, lined up by the atoms' potentials in each slab's middle, and followed to the interface along any field there.", "check_against_measurements": {"summary": "The valence offsets were compared with published measurements on 103 pairs, whatever face was measured, and the conduction offsets on 40, many of them derived from measured gaps. They were 0.91 and 0.93 eV off (root mean square). Half of the valence offsets were within 0.38 eV, but 19 missed by over 1 eV, and the worst by 3.9 eV. Sorted afterwards, those with a face that is said to be made neutral by a partly filled plane, or with a warning of a field, did no better than predicting no change, and those with a gap of over 6 eV were about 1.2 eV off. The work and the dipole are unchecked. About a fifth of the library was added after this comparison: most of its magnets, ordered alloys and semimetals, every crystal of over 24 atoms, and those with Pr, Nd or a noble gas.", "properties": {"valence offset": {"bar": "missed, with a mean error in a change of 0.92 eV, against a bar of 0.35 and 1.76 for predicting no change", "least_change_taken_as_resolved": "0.95 eV"}, "conduction offset": {"bar": "missed, with a mean error in a change of 0.70 eV, against a bar of 0.35 and 1.42 for predicting no change", "least_change_taken_as_resolved": "0.95 eV"}}}, "known_limit": "Our DFT code often warns that a k-mesh, which is shifted off Γ, lacks the crystal's symmetry. For 107 bulk crystals with that warning, the HSE06 gaps were within 0.1 eV of VASP's. Its effect on the slabs is untested.", "warnings": ["Nothing tests how far the two crystals would react in time, or whether this interface could be grown. Other faces, endings or oxygen contents can give very different values."], "substrate": {"formula": "BaMgF4", "space_group": "Cmc2_1", "lattice_lengths_A": [4.108, 14.245, 5.765], "face": "(010)", "cells_in_the_ending": 1, "outer_planes_before_relaxing": "F, F at 0.4 Å, Ba at 0.7 Å, MgF at 1.6 Å", "on_the_relaxed_bare_face": "each element's outermost atom lies at a depth of 0.0 Å for F, 0.9 Å for Ba and 1.4 Å for Mg", "hse06_gap_eV": 9.46, "r2scan_rvv10_gap_without_spin_orbit_coupling_eV": 8.11, "spin_orbit_coupling_included": true, "bare_ionisation_energy_eV": 10.08, "bare_electron_affinity_eV": 0.62}, "film": {"formula": "AgAlO2", "space_group": "P6_3/mmc", "lattice_lengths_A": [2.869, 2.869, 12.224], "face": "(10-10)", "cells_in_the_ending": 1, "outer_planes_before_relaxing": "AgO₂, Al₂ at 0.8 Å, AgO₂ at 1.7 Å, AgO₂ at 2.5 Å", "on_the_relaxed_bare_face": "each element's outermost atom lies at a depth of 0.0 Å for Ag, 0.2 Å for O and 1.0 Å for Al", "note": "The lattice lengths are the unstrained crystal's, and the bare levels the strained film's.", "hse06_gap_eV": 2.88, "r2scan_rvv10_gap_without_spin_orbit_coupling_eV": 1.92, "spin_orbit_coupling_included": true, "bare_ionisation_energy_eV": 6.49, "bare_electron_affinity_eV": 3.62}, "fit": "2 cells of AgAlO₂(10-10) on 3 of BaMgF₄(010), with [1-210] along [001], in 71.1 Å² and 236 atoms; the film is strained by +0.8% and +0.5% in the plane and −0.1% along its normal", "values": {"valence_offset_eV": 4.61, "conduction_offset_eV": -1.97, "work_of_separation_J_per_m2": 0.65, "shortest_distance_across_A": 2.21, "interface_dipole_eV": 1.03, "alignment": "straddling (type I), with the lower conduction edge in AgAlO₂ and the higher valence edge in AgAlO₂"}, "standard_errors": {}, "definitions": {"valence_offset_eV": "The film's valence edge less the substrate's.", "conduction_offset_eV": "The film's conduction edge less the substrate's.", "work_of_separation_J_per_m2": "The energy to part the interface into two relaxed slabs, with the film still strained.", "shortest_distance_across_A": "The shortest distance between an atom of the substrate and one of the film.", "interface_dipole_eV": "How far joining raises the film's levels against the substrate's, from where a common vacuum level puts them."}, "search": ["the learned potential PET-MAD, with D3's dispersion, relaxed 32 placings, and has a work of separation of 0.69 J/m² for this one", "BaMgF₄ ends, before relaxing and in one cell of its face, in F, F at 0.4 Å, Ba at 0.7 Å, MgF at 1.6 Å", "AgAlO₂ ends, before relaxing and in one cell of its face, in AgO₂, Al₂ at 0.8 Å, AgO₂ at 1.7 Å, AgO₂ at 2.5 Å"], "other_endings": [], "bonding": "shortest distance across 2.21 Å (Al–F, the film's atom first); contacts within 1.17 times their covalent radii and 0.7 Å of both atoms' shortest: O–Ba 2.8 per nm² at 2.52 Å, Ag–Ba 1.4 per nm² at 3.65 Å", "structure": {"cell_A": [[0.0, 5.765, 0.0], [-12.325, 0.0, 0.0], [0.0, 0.0, 53.76]], "symbols": "F F Ba Mg F F F F Mg Ba F F F F Ba Mg F F F F Mg Ba F F F F Ba Mg F F F F Mg Ba F F F F Ba Mg F F F F Mg Ba F F F F Ba Mg F F F F Mg Ba F F F F Ba Mg F F F F Mg Ba F F F F Ba Mg F F F F Mg Ba F F F F Ba Mg F F F F Mg Ba F F F F Ba Mg F F F F Mg Ba F F Ag O O Al Al Ag O O Ag O O Al Al Ag O O Ag O O Al Al Ag O O Ag O O Al Al Ag O O Ag O O Al Al Ag O O Ag O O Al Al Ag O O Ag O O Al Al Ag O O Ag O O Al Al Ag O O Ag O O Al Al Ag O O Ag O O Al Al Ag O O Ag O O Al Al Ag O O Ag O O Al Al Ag O O Ag O O Al Al Ag O O Ag O O Al Al Ag O O Ag O O Al Al Ag O O Ag O O Al Al Ag O O", "substrate_atoms": 108, "positions_from_the_learned_potential_A": [[-6.16, 4.31, 6.7], [-6.16, 1.43, 7.08], [-8.22, 2.89, 7.57], [-6.16, 5.61, 8.14], [-8.22, 5.57, 8.31], [-6.16, 3.89, 9.22], [-6.16, 0.96, 9.78], [-8.22, 2.66, 10.6], [-6.16, 2.69, 10.75], [-8.22, 5.75, 11.57], [-6.16, 4.2, 11.93], [-6.16, 1.51, 12.3], [-8.22, 4.4, 13.82], [-4.11, 1.32, 14.19], [-6.16, 2.87, 14.55], [-8.22, 5.57, 15.38], [-6.16, 5.54, 15.5], [-8.22, 3.82, 16.31], [-8.22, 0.94, 16.94], [-6.16, 2.66, 17.75], [-8.22, 2.69, 17.87], [-6.16, 5.75, 18.7], [-8.22, 4.2, 19.06], [-4.11, 1.51, 19.42], [-6.16, 4.4, 20.95], [-6.16, 1.32, 21.31], [-8.22, 2.87, 21.64], [-6.2, 5.59, 22.52], [-8.22, 5.58, 22.6], [-6.26, 3.99, 23.72], [-6.27, 1.05, 24.13], [-4.17, 2.67, 24.84], [-6.16, 2.71, 25.31], [-4.16, 5.63, 25.46], [-6.21, 4.24, 26.49], [-6.18, 1.41, 26.85], [-2.05, 4.31, 6.7], [-2.05, 1.43, 7.08], [-4.11, 2.89, 7.57], [-2.05, 5.61, 8.14], [-4.11, 5.57, 8.31], [-2.05, 3.89, 9.22], [-2.05, 0.96, 9.78], [-4.11, 2.66, 10.6], [-2.05, 2.69, 10.75], [-4.11, 5.75, 11.57], [-2.05, 4.2, 11.93], [-2.05, 1.51, 12.3], [-4.11, 4.4, 13.82], [-0.0, 1.32, 14.19], [-2.05, 2.87, 14.55], [-4.11, 5.57, 15.38], [-2.05, 5.54, 15.5], [-4.11, 3.82, 16.31], [-4.11, 0.94, 16.94], [-2.05, 2.66, 17.75], [-4.11, 2.69, 17.87], [-2.05, 5.75, 18.7], [-4.11, 4.2, 19.06], [-0.0, 1.51, 19.42], [-2.05, 4.4, 20.95], [-2.05, 1.32, 21.31], [-4.11, 2.86, 21.65], [-2.06, 5.56, 22.43], [-4.16, 5.54, 22.61], [-2.06, 3.84, 23.38], [-2.06, 1.03, 23.85], [-12.27, 2.67, 24.83], [-2.06, 2.66, 24.91], [-12.28, 5.63, 25.46], [-2.06, 4.25, 25.93], [-2.06, 1.3, 26.23], [-10.27, 4.31, 6.7], [-10.27, 1.43, 7.08], [-0.0, 2.89, 7.57], [-10.27, 5.61, 8.14], [-0.0, 5.57, 8.31], [-10.27, 3.89, 9.22], [-10.27, 0.96, 9.78], [-12.32, 2.66, 10.6], [-10.27, 2.69, 10.75], [-12.33, 5.75, 11.57], [-10.27, 4.2, 11.93], [-10.27, 1.51, 12.3], [-12.33, 4.4, 13.82], [-8.22, 1.32, 14.19], [-10.27, 2.87, 14.55], [-12.33, 5.57, 15.38], [-10.27, 5.54, 15.5], [-12.33, 3.82, 16.31], [-12.33, 0.94, 16.94], [-10.27, 2.66, 17.75], [-12.33, 2.69, 17.87], [-10.27, 5.75, 18.7], [-12.33, 4.2, 19.06], [-8.22, 1.51, 19.42], [-10.27, 4.4, 20.95], [-10.27, 1.32, 21.31], [-12.32, 2.86, 21.65], [-10.23, 5.59, 22.52], [-12.28, 5.54, 22.61], [-10.18, 3.98, 23.71], [-10.16, 1.04, 24.12], [-8.22, 2.67, 25.27], [-10.28, 2.7, 25.3], [-8.22, 5.68, 25.79], [-10.23, 4.24, 26.49], [-10.27, 1.4, 26.84], [-8.23, 1.4, 47.06], [-10.34, 1.4, 46.88], [-6.12, 1.4, 46.89], [-11.09, 2.84, 46.06], [-5.37, 2.85, 46.06], [-2.07, 4.28, 45.35], [-12.25, 4.28, 45.36], [-4.22, 4.29, 45.36], [-8.23, 2.84, 44.48], [-10.35, 2.84, 44.37], [-6.12, 2.85, 44.37], [-11.34, 1.4, 43.61], [-5.13, 1.4, 43.61], [-2.07, 2.84, 42.83], [-12.29, 2.84, 42.8], [-4.17, 2.85, 42.8], [-8.23, 1.4, 41.98], [-10.37, 1.4, 41.96], [-6.1, 1.4, 41.96], [-11.31, 2.84, 41.14], [-5.15, 2.85, 41.14], [-2.07, 4.27, 40.31], [-12.27, 4.28, 40.31], [-4.19, 4.29, 40.32], [-8.23, 2.83, 39.49], [-10.35, 2.85, 39.49], [-6.11, 2.85, 39.49], [-11.31, 1.4, 38.66], [-5.15, 1.41, 38.66], [-2.07, 2.83, 37.83], [-12.27, 2.84, 37.83], [-4.19, 2.85, 37.83], [-8.23, 1.39, 37.01], [-10.35, 1.4, 37.01], [-6.11, 1.4, 37.01], [-11.31, 2.84, 36.18], [-5.15, 2.85, 36.18], [-2.07, 4.27, 35.35], [-12.27, 4.28, 35.35], [-4.19, 4.29, 35.35], [-8.23, 2.83, 34.53], [-10.35, 2.85, 34.53], [-6.11, 2.85, 34.53], [-11.31, 1.4, 33.7], [-5.15, 1.41, 33.7], [-2.07, 2.83, 32.91], [-12.27, 2.84, 32.88], [-4.2, 2.84, 32.88], [-8.23, 1.4, 32.02], [-10.34, 1.4, 32.05], [-6.13, 1.4, 32.04], [-11.28, 2.84, 31.22], [-5.18, 2.84, 31.21], [-2.07, 4.26, 30.5], [-12.25, 4.29, 30.46], [-4.21, 4.29, 30.46], [-8.23, 2.85, 29.47], [-10.33, 2.85, 29.5], [-6.12, 2.85, 29.49], [-11.38, 1.42, 28.69], [-5.07, 1.42, 28.68], [-2.06, 2.86, 28.08], [-12.27, 2.86, 27.99], [-4.18, 2.86, 27.99], [-8.23, 4.28, 47.06], [-10.34, 4.28, 46.88], [-6.12, 4.29, 46.89], [-11.09, 5.72, 46.06], [-5.37, 5.73, 46.06], [-2.07, 1.4, 45.35], [-12.25, 1.4, 45.36], [-4.22, 1.4, 45.36], [-8.23, 5.72, 44.48], [-10.35, 5.72, 44.37], [-6.12, 5.73, 44.37], [-11.34, 4.28, 43.61], [-5.13, 4.29, 43.61], [-2.07, 5.72, 42.83], [-12.29, 5.72, 42.8], [-4.17, 5.73, 42.8], [-8.23, 4.28, 41.98], [-10.37, 4.28, 41.96], [-6.1, 4.29, 41.96], [-11.31, 5.72, 41.14], [-5.15, 5.73, 41.14], [-2.07, 1.39, 40.31], [-12.27, 1.4, 40.31], [-4.19, 1.41, 40.32], [-8.23, 5.71, 39.49], [-10.35, 5.73, 39.49], [-6.11, 5.73, 39.49], [-11.31, 4.28, 38.66], [-5.15, 4.29, 38.66], [-2.07, 5.72, 37.83], [-12.27, 5.72, 37.83], [-4.19, 5.73, 37.83], [-8.23, 4.27, 37.01], [-10.35, 4.29, 37.01], [-6.11, 4.29, 37.01], [-11.31, 5.72, 36.18], [-5.15, 5.73, 36.18], [-2.07, 1.39, 35.35], [-12.27, 1.4, 35.35], [-4.19, 1.41, 35.35], [-8.23, 5.71, 34.53], [-10.35, 5.73, 34.53], [-6.11, 5.73, 34.53], [-11.31, 4.28, 33.7], [-5.15, 4.29, 33.7], [-2.07, 5.72, 32.89], [-12.27, 5.73, 32.88], [-4.2, 5.73, 32.88], [-8.23, 4.27, 32.02], [-10.34, 4.28, 32.05], [-6.13, 4.29, 32.04], [-11.28, 5.73, 31.21], [-5.18, 5.74, 31.21], [-2.07, 1.41, 30.47], [-12.24, 1.4, 30.42], [-4.22, 1.4, 30.42], [-8.23, 5.71, 29.51], [-10.33, 5.71, 29.48], [-6.13, 5.72, 29.47], [-11.45, 4.27, 28.79], [-5.0, 4.27, 28.78], [-2.06, 5.69, 28.18], [-12.26, 5.71, 27.99], [-4.19, 5.71, 28.0]], "relaxed_positions_A": [[-6.16, 4.31, 6.7], [-6.16, 1.43, 7.08], [-8.22, 2.89, 7.57], [-6.16, 5.61, 8.14], [-8.22, 5.57, 8.31], [-6.16, 3.89, 9.22], [-6.16, 0.96, 9.78], [-8.22, 2.66, 10.6], [-6.16, 2.69, 10.75], [-8.22, 5.75, 11.57], [-6.16, 4.2, 11.93], [-6.16, 1.51, 12.3], [-8.22, 4.4, 13.82], [-4.11, 1.32, 14.19], [-6.16, 2.87, 14.55], [-8.22, 5.57, 15.38], [-6.16, 5.54, 15.5], [-8.22, 3.82, 16.31], [-8.22, 0.94, 16.94], [-6.16, 2.66, 17.75], [-8.22, 2.69, 17.87], [-6.16, 5.75, 18.7], [-8.22, 4.2, 19.06], [-4.11, 1.51, 19.42], [-6.16, 4.4, 20.95], [-6.16, 1.32, 21.31], [-8.22, 2.86, 21.7], [-6.21, 5.59, 22.52], [-8.22, 5.57, 22.56], [-6.26, 3.94, 23.65], [-6.28, 1.02, 24.11], [-4.17, 2.67, 24.79], [-6.17, 2.7, 25.28], [-4.16, 5.64, 25.5], [-6.21, 4.25, 26.43], [-6.18, 1.42, 26.82], [-2.05, 4.31, 6.7], [-2.05, 1.43, 7.08], [-4.11, 2.89, 7.57], [-2.05, 5.61, 8.14], [-4.11, 5.57, 8.31], [-2.05, 3.89, 9.22], [-2.05, 0.96, 9.78], [-4.11, 2.66, 10.6], [-2.05, 2.69, 10.75], [-4.11, 5.75, 11.57], [-2.05, 4.2, 11.93], [-2.05, 1.51, 12.3], [-4.11, 4.4, 13.82], [0.0, 1.32, 14.19], [-2.05, 2.87, 14.55], [-4.11, 5.57, 15.38], [-2.05, 5.54, 15.5], [-4.11, 3.82, 16.31], [-4.11, 0.94, 16.94], [-2.05, 2.66, 17.75], [-4.11, 2.69, 17.87], [-2.05, 5.75, 18.7], [-4.11, 4.2, 19.06], [0.0, 1.51, 19.42], [-2.05, 4.4, 20.95], [-2.05, 1.32, 21.31], [-4.12, 2.85, 21.7], [-2.06, 5.56, 22.44], [-4.16, 5.53, 22.6], [-2.06, 3.83, 23.35], [-2.06, 1.04, 23.84], [-12.27, 2.66, 24.79], [-2.06, 2.66, 24.91], [-12.28, 5.64, 25.5], [-2.06, 4.27, 25.89], [-2.06, 1.31, 26.22], [-10.27, 4.31, 6.7], [-10.27, 1.43, 7.08], [-0.0, 2.89, 7.57], [-10.27, 5.61, 8.14], [-0.0, 5.57, 8.31], [-10.27, 3.89, 9.22], [-10.27, 0.96, 9.78], [-12.32, 2.66, 10.6], [-10.27, 2.69, 10.75], [-12.33, 5.75, 11.57], [-10.27, 4.2, 11.93], [-10.27, 1.51, 12.3], [-12.33, 4.4, 13.82], [-8.22, 1.32, 14.19], [-10.27, 2.87, 14.55], [-12.33, 5.57, 15.38], [-10.27, 5.54, 15.5], [-12.33, 3.82, 16.31], [-12.33, 0.94, 16.94], [-10.27, 2.66, 17.75], [-12.33, 2.69, 17.87], [-10.27, 5.75, 18.7], [-12.33, 4.2, 19.06], [-8.22, 1.51, 19.42], [-10.27, 4.4, 20.95], [-10.27, 1.32, 21.31], [-12.32, 2.85, 21.7], [-10.23, 5.59, 22.52], [-12.28, 5.54, 22.6], [-10.18, 3.94, 23.64], [-10.16, 1.02, 24.11], [-8.22, 2.67, 25.2], [-10.27, 2.7, 25.27], [-8.22, 5.72, 25.88], [-10.23, 4.25, 26.43], [-10.27, 1.42, 26.82], [-8.23, 1.41, 47.09], [-10.34, 1.41, 46.92], [-6.12, 1.41, 46.92], [-11.09, 2.85, 46.09], [-5.37, 2.85, 46.09], [-2.07, 4.28, 45.39], [-12.25, 4.29, 45.4], [-4.21, 4.29, 45.4], [-8.23, 2.84, 44.52], [-10.34, 2.85, 44.41], [-6.11, 2.85, 44.41], [-11.34, 1.41, 43.65], [-5.12, 1.41, 43.65], [-2.07, 2.84, 42.86], [-12.29, 2.85, 42.84], [-4.17, 2.85, 42.84], [-8.23, 1.4, 42.02], [-10.36, 1.41, 42.0], [-6.1, 1.41, 42.0], [-11.31, 2.85, 41.18], [-5.15, 2.85, 41.18], [-2.07, 4.28, 40.35], [-12.27, 4.29, 40.35], [-4.19, 4.3, 40.35], [-8.23, 2.84, 39.53], [-10.35, 2.85, 39.52], [-6.11, 2.85, 39.52], [-11.31, 1.41, 38.7], [-5.15, 1.41, 38.7], [-2.07, 2.84, 37.87], [-12.27, 2.85, 37.87], [-4.19, 2.86, 37.87], [-8.23, 1.4, 37.05], [-10.35, 1.41, 37.04], [-6.11, 1.41, 37.04], [-11.31, 2.85, 36.21], [-5.15, 2.85, 36.21], [-2.07, 4.28, 35.39], [-12.27, 4.29, 35.39], [-4.19, 4.3, 35.39], [-8.23, 2.84, 34.56], [-10.35, 2.85, 34.56], [-6.11, 2.85, 34.56], [-11.31, 1.41, 33.73], [-5.15, 1.41, 33.73], [-2.07, 2.84, 32.95], [-12.26, 2.85, 32.91], [-4.2, 2.85, 32.91], [-8.23, 1.41, 32.05], [-10.33, 1.41, 32.07], [-6.13, 1.41, 32.07], [-11.28, 2.84, 31.25], [-5.17, 2.85, 31.25], [-2.07, 4.27, 30.55], [-12.25, 4.29, 30.49], [-4.2, 4.3, 30.49], [-8.23, 2.85, 29.49], [-10.33, 2.86, 29.52], [-6.12, 2.86, 29.52], [-11.4, 1.43, 28.73], [-5.06, 1.44, 28.73], [-2.06, 2.87, 28.11], [-12.27, 2.87, 28.0], [-4.18, 2.87, 28.0], [-8.23, 4.29, 47.09], [-10.34, 4.29, 46.92], [-6.12, 4.29, 46.92], [-11.09, 5.73, 46.09], [-5.37, 5.73, 46.09], [-2.07, 1.4, 45.39], [-12.25, 1.41, 45.4], [-4.21, 1.41, 45.4], [-8.23, 5.72, 44.52], [-10.34, 5.73, 44.41], [-6.11, 5.73, 44.41], [-11.34, 4.29, 43.65], [-5.12, 4.29, 43.65], [-2.07, 5.73, 42.86], [-12.29, 5.73, 42.84], [-4.17, 5.73, 42.84], [-8.23, 4.28, 42.02], [-10.36, 4.29, 42.0], [-6.1, 4.29, 42.0], [-11.31, 5.73, 41.18], [-5.15, 5.74, 41.18], [-2.07, 1.4, 40.35], [-12.27, 1.41, 40.35], [-4.19, 1.42, 40.35], [-8.23, 5.72, 39.53], [-10.35, 5.73, 39.52], [-6.11, 5.73, 39.52], [-11.31, 4.29, 38.7], [-5.15, 4.29, 38.7], [-2.07, 5.72, 37.87], [-12.27, 5.73, 37.87], [-4.19, 5.74, 37.87], [-8.23, 4.28, 37.05], [-10.35, 4.29, 37.04], [-6.11, 4.29, 37.04], [-11.31, 5.73, 36.21], [-5.15, 5.74, 36.21], [-2.07, 1.4, 35.39], [-12.27, 1.41, 35.39], [-4.19, 1.42, 35.39], [-8.23, 5.72, 34.56], [-10.35, 5.73, 34.56], [-6.11, 5.73, 34.56], [-11.31, 4.29, 33.73], [-5.15, 4.29, 33.73], [-2.07, 5.73, 32.94], [-12.26, 5.73, 32.91], [-4.2, 5.74, 32.91], [-8.23, 4.28, 32.05], [-10.33, 4.29, 32.07], [-6.13, 4.29, 32.07], [-11.29, 5.74, 31.25], [-5.17, 5.74, 31.25], [-2.07, 1.42, 30.52], [-12.24, 1.41, 30.45], [-4.22, 1.41, 30.45], [-8.23, 5.72, 29.53], [-10.32, 5.72, 29.51], [-6.13, 5.73, 29.5], [-11.46, 4.27, 28.82], [-4.99, 4.28, 28.82], [-2.06, 5.69, 28.22], [-12.25, 5.72, 28.01], [-4.2, 5.72, 28.01]], "largest_force_eV_per_A": 0.071}, "run_times": ["structure search with the learned potential PET-MAD and D3 (236 atoms): 642 s on 16 vCPUs (AMD EPYC).", "r²SCAN+rVV10 potentials and edges of a bulk crystal in our DFT code, 2 runs (8 to 12 atoms): 3 to 6 s each on 16 vCPUs (AMD EPYC).", "HSE06 band edges of a bulk crystal in our DFT code, 2 runs (8 to 12 atoms): 8 to 13 s each on 16 vCPUs (AMD EPYC).", "r²SCAN+rVV10 relaxation of a slab in our DFT code, 3 runs (108 to 236 atoms): 102 to 1,319 s each on 16 vCPUs (AMD EPYC, Intel Xeon).", "r²SCAN+rVV10 single point of a slab in our DFT code, 3 runs (108 to 236 atoms): 58 to 266 s each on 16 vCPUs (AMD EPYC, Intel Xeon)."]}